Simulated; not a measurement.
{"material": "Pnma TiB(001) on I-42d ZnSnSb₂(100)", "family": "metals on semiconductors and insulators", "design": {"substrate": "ZnSnSb2", "film": "TiB", "fit": 1}, "method": "One abrupt interface between two stoichiometric slabs in vacuum, at 0 K, with the film strained to the substrate. Indices are on the axes of each space group's standard setting. Each crystal was relaxed beforehand in r²SCAN+rVV10 in VASP. The learned potential PET-MAD ranked its faces and endings, and with D3 chose the arrangement, and but for magnetic metals and some other magnets set the film's thinning and inner displacements and each slab's far face, which DFT holds as they are. r²SCAN+rVV10 in our DFT code (PAW, 480 eV, dipole correction) relaxed up to 6 Å on each side of the interface, and the same atoms of each slab alone, for up to three pairs of endings. The values are those of the pair with the highest work of separation less the cost of its two cuts, which is the potential's less what the bare slabs gain in DFT. Band edges are those of the unstrained bulk crystals in HSE06, plus any spin–orbit shift from r²SCAN in VASP, lined up by the atoms' potentials in each slab's middle, and followed to the interface along any field there.", "check_against_measurements": {"summary": "The barriers were compared with published measurements on 249 pairs, whatever face was measured and with a pair's two barriers related by its measured gap, and were 0.45 eV off for electrons and 0.53 for holes (root mean square), with the largest misses on wide gaps. Their differences between two substrates under one metal beat predicting none, though for electrons only narrowly without the gaps of over 5 eV, but those between two metals on one substrate didn't: they were 0.44 eV off against 0.38, though 70% of those measured at 0.2 eV or more had the right sign. The works were compared with those of 62 pairs, mostly from liquid drops on ceramics or glass and then raised by 28% (the median by which the solid metals' calculated surface energies exceed their liquids' measured surface tensions), and were 0.76 J/m² too high on average, most of all on nitrides, SiC and diamond, and their differences were worse than predicting none (1.04 against 0.54 J/m²). The dipole is unchecked. Where two metals' barriers were calculated to differ by 0.65 eV or more, the measured difference was typically a third of that, so a ranking of metals is the calculation's, and may not hold in real contacts. The 25 electron barriers that were calculated at 0.6 eV or less, with 1.5 eV or more for holes, were 0.5 eV too low on average. About a fifth of the library was added after this comparison: most of its magnets, ordered alloys and semimetals, every crystal of over 24 atoms, and those with Pr, Nd or a noble gas. Eleven electron barriers with those metals, seven of them Cr's, were then 0.77 eV off, or 0.43 without Cr on BN, which was 2.2 eV too low. Three more were stopped unfinished.", "properties": {"electron barrier": {"bar": "missed, with an error in a change of substrate of 0.63 eV, against a bar of 0.40 and 1.31 for predicting no change", "least_change_taken_as_resolved": "0.65 eV"}, "hole barrier": {"bar": "missed, with an error in a change of substrate of 0.80 eV, against a bar of 0.40 and 1.71 for predicting no change", "least_change_taken_as_resolved": "0.8 eV"}}, "failed": {"a barrier's change between two metals on one substrate": "an error of 0.44 eV, against a bar of 0.40 and 0.38 for predicting no change", "work of separation": "an error in a change of 1.04 J/m², against a bar of 0.45 and 0.54 for predicting no change"}}, "warnings": ["Nothing tests how far the two crystals would react in time, or whether this interface could be grown. Other faces, endings or oxygen contents can give very different values."], "caution": "Some of these results are doubtful; see the notes after them.", "substrate": {"formula": "ZnSnSb2", "space_group": "I-42d", "lattice_lengths_A": [6.287, 6.287, 12.616], "face": "(100)", "cells_in_the_ending": 1, "outer_planes_before_relaxing": "Sb₂, Zn₂Sn₂ at 1.7 Å (the cut goes through a plane of Sb₃, and leaves it partly filled, with Sb₂)", "on_the_relaxed_bare_face": "each element's outermost atom lies at a depth of 0.0 Å for Sb, 1.7 Å for Sn and 1.8 Å for Zn", "hse06_gap_eV": 0.36, "r2scan_rvv10_gap_without_spin_orbit_coupling_eV": 0.23, "spin_orbit_coupling_included": true, "bare_ionisation_energy_eV": 4.48, "bare_electron_affinity_eV": 4.12}, "film": {"formula": "TiB", "space_group": "Pnma", "lattice_lengths_A": [6.101, 3.047, 4.554], "face": "(001)", "cells_in_the_ending": 1, "outer_planes_before_relaxing": "TiB, TiB at 1.1 Å, TiB at 2.3 Å", "on_the_relaxed_bare_face": "each element's outermost atom lies at a depth of 0.0 Å for Ti and 0.3 Å for B", "note": "The lattice lengths are the unstrained crystal's, and the bare levels the strained film's.", "bare_work_function_eV": 3.92}, "fit": "4 cells of TiB(001) on 1 of ZnSnSb₂(100), with [010] along [010], in 79.3 Å² and 152 atoms; the film is strained by +3.4% and +3.2% in the plane and −1.2% along its normal", "values": {"electron_barrier_eV": 0.26, "hole_barrier_eV": 0.1, "work_of_separation_J_per_m2": 2.36, "shortest_distance_across_A": 2.28, "interface_dipole_eV": -0.46}, "standard_errors": {"work_of_separation_J_per_m2": 0.08, "electron_barrier_eV": 0.1, "hole_barrier_eV": 0.1, "interface_dipole_eV": 0.22, "shortest_distance_across_A": 0.01}, "definitions": {"electron_barrier_eV": "The substrate's conduction edge less the Fermi level.", "hole_barrier_eV": "The Fermi level less the substrate's valence edge.", "work_of_separation_J_per_m2": "The energy to part the interface into two relaxed slabs, with the film still strained.", "shortest_distance_across_A": "The shortest distance between an atom of the substrate and one of the film.", "interface_dipole_eV": "How far joining raises the film's levels against the substrate's, from where a common vacuum level puts them.", "standard_errors": "Rough allowances for tied endings, a field in a slab, charge in r²SCAN's bands or a semimetal's gap on the k-mesh. They aren't statistical, and leave out the method's own error."}, "search": ["the learned potential PET-MAD, with D3's dispersion, relaxed 48 placings of 3 pairs of endings, and has a work of separation of 2.48 J/m² for this one", "ZnSnSb₂ ends, before relaxing and in one cell of its face, in Sb₂, Zn₂Sn₂ at 1.7 Å (the cut goes through a plane of Sb₃, and leaves it partly filled, with Sb₂)", "TiB ends, before relaxing and in one cell of its face, in TiB, TiB at 1.1 Å, TiB at 2.3 Å"], "other_endings": ["in the same DFT with TiB ending in TiB, TiB at 1.3 Å, TiB at 2.3 Å, which ranks 0.11 J/m² behind: electron barrier 0.45 eV, hole barrier −0.09 eV, dipole −0.89 eV and work of separation 2.20 J/m², with a bare work function of 3.68 eV for TiB and B–Zn nearest across (its joined cell's furthest atom, of Sb, moved 2.66 Å; less sure, for charge in r²SCAN's own bands, a negative barrier, a rearranged joined cell and a rearranged bare slab)", "in the same DFT with TiB ending in B, TiB at 1.0 Å, TiB at 2.2 Å, which ranks 0.84 J/m² behind: electron barrier 0.49 eV, hole barrier −0.13 eV, dipole −0.71 eV and work of separation 1.75 J/m², with a bare work function of 3.89 eV for TiB and B–Sb nearest across (its joined cell's furthest atom, of Sb, moved 2.39 Å; less sure, for charge in r²SCAN's own bands, a negative barrier, a rearranged joined cell, a rearranged bare slab and the start of a reaction or of mixing)", "another pair of endings ties with the first, in this ranking or in the potential's alone, so its values could have come first"], "bonding": "shortest distance across 2.28 Å (B–Zn, the film's atom first); contacts within 1.17 times their covalent radii and 0.7 Å of both atoms' shortest: B–Zn 1.3 per nm² at 2.28 Å, B–Sb 7.6 per nm² at 2.48–2.58 Å, Ti–Sn 6.3 per nm² at 2.61–3.26 Å, Ti–Zn 6.3 per nm² at 2.67–2.82 Å, Ti–Sb 7.6 per nm² at 2.84–3.19 Å", "structure": {"cell_A": [[6.287, 0.0, 0.0], [0.0, 12.616, 0.0], [0.0, 0.0, 48.0]], "symbols": "Sb Sb Zn Zn Sn Sn Sb Sb Sb Sb Zn Zn Sn Sn Sb Sb Sb Sb Zn Zn Sn Sn Sb Sb Sb Sb Zn Zn Sn Sn Sb Sb Sb Sb Zn Zn Sn Sn Sb Sb Sb Sb Zn Zn Sn Sn Sb Sb Sb Sb Zn Zn Sn Sn Sb Sb Ti B B Ti Ti B B Ti Ti B B Ti Ti B B Ti Ti B B Ti Ti B B Ti Ti B B Ti Ti B B Ti Ti B B Ti Ti B B Ti Ti B B Ti Ti B B Ti Ti B B Ti Ti B B Ti Ti B B Ti Ti B B Ti Ti B B Ti Ti B B Ti Ti B B Ti Ti B B Ti Ti B B Ti Ti B B Ti Ti B B Ti Ti B B Ti", "substrate_atoms": 56, "positions_from_the_learned_potential_A": [[5.5, 4.49, 6.74], [1.2, 2.34, 6.69], [2.34, 8.56, 8.82], [0.42, 0.64, 8.53], [3.28, 3.42, 8.37], [0.52, 6.52, 8.44], [1.5, 11.02, 9.61], [4.62, 7.72, 9.86], [4.75, 1.57, 9.94], [1.66, 4.73, 10.28], [6.25, 3.11, 11.48], [3.2, 6.33, 11.57], [6.22, 9.46, 11.44], [3.09, 12.53, 11.48], [4.72, 4.73, 12.9], [1.4, 1.58, 13.07], [1.74, 7.88, 13.07], [4.72, 11.04, 13.24], [3.14, 9.46, 14.64], [0.0, 0.0, 14.64], [3.14, 3.15, 14.64], [0.0, 6.31, 14.64], [1.57, 11.04, 16.04], [4.55, 7.88, 16.21], [4.88, 1.58, 16.21], [1.57, 4.73, 16.38], [0.0, 3.15, 17.78], [3.14, 6.31, 17.78], [0.0, 9.46, 17.78], [3.14, 0.0, 17.78], [4.72, 4.73, 19.19], [1.4, 1.58, 19.35], [1.74, 7.88, 19.35], [4.72, 11.04, 19.52], [3.14, 9.46, 20.93], [0.0, 0.0, 20.93], [3.14, 3.15, 20.93], [0.0, 6.31, 20.93], [1.57, 11.04, 22.33], [4.55, 7.88, 22.5], [4.88, 1.58, 22.5], [1.57, 4.73, 22.67], [6.18, 3.19, 24.04], [3.23, 6.27, 24.05], [6.21, 9.51, 24.05], [3.2, 12.57, 24.11], [4.92, 4.9, 25.57], [1.37, 1.56, 25.51], [1.82, 8.04, 25.43], [4.99, 11.24, 25.97], [2.99, 9.73, 26.98], [1.34, 0.76, 27.98], [2.7, 3.69, 26.78], [0.8, 6.19, 27.25], [4.64, 1.18, 27.88], [4.52, 7.64, 27.88], [1.39, 7.49, 41.31], [6.1, 5.91, 41.05], [1.39, 11.74, 40.39], [6.11, 9.95, 40.24], [6.1, 6.81, 39.02], [1.39, 8.62, 39.0], [6.1, 9.0, 38.09], [1.39, 10.82, 37.99], [1.39, 7.67, 36.82], [6.1, 5.82, 36.73], [1.39, 11.77, 35.83], [6.1, 9.93, 35.74], [6.11, 6.78, 34.58], [1.39, 8.61, 34.49], [6.11, 8.98, 33.59], [1.39, 10.81, 33.5], [1.39, 7.68, 32.32], [6.1, 5.84, 32.24], [1.39, 11.76, 31.36], [6.1, 9.97, 31.27], [6.13, 6.77, 30.08], [1.37, 8.63, 29.91], [6.08, 9.05, 29.22], [1.33, 10.77, 29.02], [1.39, 1.19, 41.31], [6.1, 12.22, 41.05], [1.39, 5.43, 40.39], [6.11, 3.64, 40.24], [6.1, 0.5, 39.02], [1.39, 2.32, 39.0], [6.1, 2.69, 38.09], [1.39, 4.51, 37.99], [1.39, 1.36, 36.82], [6.1, 12.13, 36.73], [1.39, 5.46, 35.83], [6.1, 3.62, 35.74], [6.11, 0.47, 34.58], [1.39, 2.31, 34.49], [6.11, 2.67, 33.59], [1.39, 4.51, 33.49], [1.4, 1.36, 32.34], [6.1, 12.14, 32.28], [1.39, 5.47, 31.33], [6.1, 3.64, 31.27], [6.12, 0.45, 30.16], [1.4, 2.26, 29.95], [6.11, 2.68, 29.22], [1.39, 4.38, 29.12], [4.53, 7.49, 41.31], [2.96, 5.91, 41.05], [4.53, 11.74, 40.39], [2.96, 9.95, 40.24], [2.96, 6.81, 39.02], [4.53, 8.62, 39.0], [2.96, 9.0, 38.09], [4.53, 10.82, 37.99], [4.53, 7.67, 36.82], [2.96, 5.82, 36.73], [4.53, 11.77, 35.83], [2.96, 9.93, 35.74], [2.96, 6.78, 34.58], [4.53, 8.61, 34.49], [2.96, 8.98, 33.59], [4.53, 10.81, 33.5], [4.53, 7.68, 32.32], [2.97, 5.84, 32.23], [4.53, 11.77, 31.35], [2.95, 9.97, 31.26], [2.93, 6.78, 30.08], [4.52, 8.68, 30.08], [2.92, 9.07, 29.18], [4.55, 10.78, 28.95], [4.53, 1.19, 41.31], [2.96, 12.22, 41.05], [4.53, 5.43, 40.39], [2.96, 3.64, 40.24], [2.96, 0.5, 39.02], [4.53, 2.32, 39.0], [2.96, 2.69, 38.09], [4.53, 4.51, 37.99], [4.53, 1.36, 36.82], [2.96, 12.13, 36.73], [4.53, 5.46, 35.83], [2.96, 3.62, 35.74], [2.96, 0.47, 34.58], [4.53, 2.31, 34.49], [2.96, 2.67, 33.59], [4.53, 4.51, 33.48], [4.53, 1.37, 32.34], [2.96, 12.14, 32.26], [4.54, 5.47, 31.31], [2.98, 3.65, 31.25], [2.96, 0.44, 30.13], [4.54, 2.33, 30.06], [2.98, 2.67, 29.21], [4.61, 4.44, 28.93]], "relaxed_positions_A": [[5.5, 4.49, 6.74], [1.2, 2.34, 6.69], [2.34, 8.56, 8.82], [0.42, 0.64, 8.53], [3.28, 3.42, 8.37], [0.52, 6.52, 8.44], [1.5, 11.02, 9.61], [4.62, 7.72, 9.86], [4.75, 1.57, 9.94], [1.66, 4.73, 10.28], [6.25, 3.11, 11.48], [3.2, 6.33, 11.57], [6.22, 9.46, 11.44], [3.09, 12.53, 11.48], [4.72, 4.73, 12.9], [1.4, 1.58, 13.07], [1.74, 7.88, 13.07], [4.72, 11.04, 13.24], [3.14, 9.46, 14.64], [0.0, 0.0, 14.64], [3.14, 3.15, 14.64], [0.0, 6.31, 14.64], [1.57, 11.04, 16.04], [4.55, 7.88, 16.21], [4.88, 1.58, 16.21], [1.57, 4.73, 16.38], [0.0, 3.15, 17.78], [3.14, 6.31, 17.78], [0.0, 9.46, 17.78], [3.14, 0.0, 17.78], [4.72, 4.73, 19.19], [1.4, 1.58, 19.35], [1.74, 7.88, 19.35], [4.72, 11.04, 19.52], [3.14, 9.46, 20.93], [0.0, 0.0, 20.93], [3.14, 3.15, 20.93], [0.0, 6.31, 20.93], [1.57, 11.04, 22.33], [4.55, 7.88, 22.5], [4.88, 1.58, 22.5], [1.57, 4.73, 22.67], [6.15, 3.24, 24.07], [3.29, 6.2, 24.06], [6.22, 9.5, 24.05], [3.22, 12.55, 24.12], [4.89, 4.87, 25.71], [1.28, 1.45, 25.49], [1.89, 8.04, 25.39], [5.03, 11.21, 25.96], [3.0, 9.74, 26.99], [1.36, 0.75, 28.0], [2.59, 3.66, 26.73], [1.06, 6.36, 27.44], [4.61, 1.25, 27.87], [4.59, 7.63, 27.85], [1.39, 7.51, 41.31], [6.1, 5.92, 41.05], [1.39, 11.76, 40.4], [6.1, 9.96, 40.25], [6.1, 6.83, 39.03], [1.39, 8.64, 39.01], [6.1, 9.01, 38.09], [1.39, 10.84, 38.0], [1.39, 7.68, 36.83], [6.1, 5.84, 36.74], [1.39, 11.78, 35.84], [6.1, 9.94, 35.75], [6.1, 6.79, 34.59], [1.39, 8.63, 34.5], [6.1, 9.0, 33.59], [1.38, 10.82, 33.51], [1.4, 7.69, 32.32], [6.1, 5.85, 32.24], [1.39, 11.78, 31.35], [6.11, 9.98, 31.28], [6.12, 6.8, 30.1], [1.38, 8.66, 29.91], [6.08, 9.08, 29.22], [1.34, 10.79, 29.01], [1.39, 1.2, 41.31], [6.1, 12.23, 41.05], [1.39, 5.45, 40.4], [6.1, 3.66, 40.25], [6.1, 0.52, 39.03], [1.39, 2.33, 39.01], [6.1, 2.7, 38.09], [1.39, 4.53, 38.0], [1.39, 1.37, 36.83], [6.1, 12.14, 36.74], [1.39, 5.47, 35.84], [6.1, 3.63, 35.75], [6.1, 0.48, 34.59], [1.39, 2.32, 34.5], [6.11, 2.69, 33.59], [1.39, 4.53, 33.49], [1.4, 1.37, 32.34], [6.1, 12.15, 32.28], [1.39, 5.48, 31.32], [6.09, 3.66, 31.28], [6.11, 0.47, 30.17], [1.39, 2.26, 29.95], [6.11, 2.7, 29.22], [1.38, 4.38, 29.11], [4.53, 7.51, 41.31], [2.96, 5.92, 41.05], [4.53, 11.76, 40.4], [2.96, 9.96, 40.25], [2.96, 6.83, 39.03], [4.53, 8.64, 39.01], [2.96, 9.01, 38.09], [4.53, 10.84, 38.0], [4.53, 7.68, 36.83], [2.96, 5.84, 36.74], [4.53, 11.78, 35.84], [2.96, 9.94, 35.75], [2.96, 6.79, 34.59], [4.53, 8.63, 34.5], [2.96, 9.0, 33.59], [4.54, 10.82, 33.5], [4.52, 7.69, 32.31], [2.96, 5.85, 32.23], [4.53, 11.79, 31.34], [2.95, 9.98, 31.26], [2.94, 6.8, 30.07], [4.53, 8.71, 30.08], [2.94, 9.1, 29.18], [4.57, 10.83, 28.92], [4.53, 1.2, 41.31], [2.96, 12.23, 41.05], [4.53, 5.45, 40.4], [2.96, 3.66, 40.25], [2.96, 0.52, 39.03], [4.53, 2.33, 39.01], [2.96, 2.7, 38.09], [4.53, 4.53, 38.0], [4.53, 1.37, 36.83], [2.96, 12.14, 36.74], [4.53, 5.47, 35.84], [2.96, 3.63, 35.75], [2.96, 0.48, 34.59], [4.53, 2.32, 34.5], [2.96, 2.69, 33.59], [4.54, 4.52, 33.48], [4.52, 1.38, 32.33], [2.96, 12.15, 32.27], [4.54, 5.49, 31.29], [2.98, 3.66, 31.25], [2.95, 0.45, 30.13], [4.55, 2.36, 30.08], [2.98, 2.69, 29.2], [4.62, 4.47, 28.86]], "largest_force_eV_per_A": 0.056}, "notes_on_the_results": {"known_limit": "Against measurements of liquid metals on crystals with a gap, this method's works of separation did worse than predicting no change. They are those of ideal, clean faces, and can be many times the measured ones, above all on diamond, SiC and nitrides. Our DFT code often warns that a k-mesh, which is shifted off Γ, lacks the crystal's symmetry. For 107 bulk crystals with that warning, the HSE06 gaps were within 0.1 eV of VASP's. Its effect on the slabs is untested. ", "warnings": ["ZnSnSb₂'s bare levels, and so the dipole, are those of its partly filled plane, and may be far from a real surface's. So may the line-up, where the crystals hardly bond.", "r²SCAN all but closes ZnSnSb₂'s gap, so its edges are less sure.", "The joined cell has rearranged, moving an atom of Sb in ZnSnSb₂ by 4.3 Å, and another search could end elsewhere.", "The crystals have begun to react or mix, and the values include that. These atoms have lost at least half of their shortest bonds to their own crystal, and are bonded to the other: 1 Sb of ZnSnSb₂ (from Sn to B).", "Alone, the slab of ZnSnSb₂ has rearranged, moving an atom of Zn by 1.3 Å. Its bare levels are that slab's, and the work is measured against it."]}, "run_times": ["structure search with the learned potential PET-MAD and D3 (152 atoms): 443 s on 16 vCPUs (AMD EPYC).", "r²SCAN+rVV10 potentials and edges of a bulk crystal in our DFT code (8 atoms): 10 s on 16 vCPUs (AMD EPYC).", "HSE06 band edges of a bulk crystal in our DFT code (8 atoms): 34 s on 16 vCPUs (Intel Xeon).", "r²SCAN+rVV10 relaxation of a slab in our DFT code, 7 runs (56 to 152 atoms): 87 to 1,032 s each on 16 vCPUs (AMD EPYC, Intel Xeon).", "r²SCAN+rVV10 single point of a slab in our DFT code, 3 runs (152 atoms): 302 to 473 s each on 60 vCPUs (Intel Xeon).", "r²SCAN+rVV10 single point of a slab in our DFT code, 4 runs (56 to 96 atoms): 57 to 149 s each on 16 vCPUs (AMD EPYC, Intel Xeon)."]}